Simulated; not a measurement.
{"property": "energy of slip along a plane", "host": "SiC", "host_structure": "wurtzite", "slip": "slip by 1/3[-1 -1 2 3] on (1 1 -2 2)", "series": ["The slip by 1/3[-1 -1 2 3] on (1 1 -2 2) in wurtzite crystals", "Slip in wurtzite SiC"], "definition": "It's the generalised stacking-fault energy: the excess over the perfect crystal, for each unit of area, as the crystal above a plane slips on that below. Its highest value is the unstable fault energy, and isn't a dislocation's Peierls barrier. On the straight path the atoms and the cell relax only along the normal. On the free path they also relax sideways, at right angles to the vector. No atom relaxes along the vector, and the plane keeps its smallest cell, so a lower route may exist. Where the plane has unlike gaps between its layers of atoms, the curve is for one of them, which the structure shows.", "method": "r²SCAN, with plane waves and PAW, in a leaning periodic cell of 68 atoms with no vacuum, and one slip plane in its 22 Å. The learned potential PET-MAD mapped 187 shifts, up to 2.1 Å to either side of the straight path. Its lowest route gave the free path's starts. The plane waves faded out smoothly about a cutoff of 390 eV, with Gaussian smearing of 0.05 eV, and energies are taken to zero width. It was relaxed on 5×5×1 (generalised) k-points, and its energy is on 9×8×1 (generalised). The DFT code's search for lower electronic states ran on each final structure, and included magnetic ones. HSE06, PBEsol and LDA repeated the highest points as single points on r²SCAN's structures, at 390, 390 and 390 eV. The structures were scaled by 1.000 for PBEsol and 0.994 for LDA, which brings the pure host to that functional's own volume. HSE06 took the coarser mesh, and its energies add r²SCAN's change from that to the finer one. There is no spin–orbit coupling, and no vibration or temperature. Neighbours are listed out to 2.30 Å, or to 1.22 times the nearest one's distance if that is more.", "known_errors": "The energy of slip hasn't been checked against measurements. Cells half as long again moved six curves' tops by 0.3% on average. A search on a wider grid, with about four times the points, found no lower unbroken path for any of 20 curves drawn at random.", "geometry_r2SCAN": {"vector_in_the_printed_cells_ang": [0.0, 5.911, 0.0], "its_length_ang": 5.911, "gap_between_the_atomic_planes_ang": 0.987}, "straight_path": {"highest_energy_mJ_per_m2": {"r2SCAN": 5277, "HSE06": 5430, "PBEsol": 5018, "LDA": 5183}, "agreement": "The methods agree on the sign. They span 412, or 8% of their mean size.", "its_share_of_the_vector": 0.75, "steepest_slope_r2SCAN_GPa": 61.65, "curve_r2SCAN": {"share_of_the_vector": [0.062, 0.125, 0.188, 0.25, 0.312, 0.375, 0.438, 0.5, 0.562, 0.625, 0.688, 0.75, 0.812, 0.875, 0.938], "energy_mJ_per_m2": [962, 2488, 3684, 4314, 4099, 3101, 2161, 2470, 3449, 4271, 4942, 5277, 4865, 3429, 1238], "restoring_stress_GPa": [41.16, 38.18, 25.78, 6.98, -18.61, -31.86, -11.81, 24.08, 25.04, 20.15, 15.26, 0.94, -24.82, -52.44, -58.21], "expansion_along_the_normal_ang": [0.09, 0.21, 0.31, 0.35, 0.3, 0.2, 0.13, 0.17, 0.28, 0.38, 0.46, 0.51, 0.44, 0.26, 0.07], "gap_on_the_mesh_eV": [2.61, 1.48, 0.86, 0.26, 0.27, 1.36, 2.53, 1.98, 1.04, 0.57, 0.44, 0.24, 0.07, 1.12, 2.64], "shortest_distance_across_the_plane_ang": ["Si–C 1.73", "Si–C 1.71", "Si–C 1.70", "Si–C 1.71", "Si–C 1.73", "Si–C 1.76", "Si–C 1.89", "Si–C 1.80", "Si–C 1.73", "Si–C 1.71", "Si–C 1.70", "Si–C 1.70", "Si–C 1.69", "Si–C 1.68", "Si–C 1.70"]}, "at_the_highest_point_r2SCAN": {"on_the_coarser_mesh_mJ_per_m2": 5277, "nearest_inequivalent_atoms": [{"element": "Si", "height_ang": -2.04, "neighbours_ang": "1 C at 1.849, 1 C at 1.863, 1 C at 1.891, 1 C at 1.915", "bader_charge_e": 2.9}, {"element": "C", "height_ang": -1.12, "neighbours_ang": "1 Si at 1.849, 1 Si at 1.863, 1 Si at 1.875", "bader_charge_e": -2.64}, {"element": "Si", "height_ang": -0.85, "neighbours_ang": "1 C at 1.699, 1 C at 1.819, 1 C at 1.875", "bader_charge_e": 2.64}, {"element": "C", "height_ang": 0.85, "neighbours_ang": "1 Si at 1.699, 1 Si at 1.790, 1 Si at 1.862", "bader_charge_e": -2.65}, {"element": "Si", "height_ang": 1.01, "neighbours_ang": "1 C at 1.862, 1 C at 1.888, 1 C at 1.903", "bader_charge_e": 2.55}, {"element": "C", "height_ang": 2.0, "neighbours_ang": "2 Si at 1.890, 2 Si at 1.903", "bader_charge_e": -2.83}], "cell_ang": [[5.327, 0.0, 0.0], [0.0, 5.911, 0.0], [-2.663, 2.656, 22.831]], "atoms_ang": ["C 3.551 1.623 0.612", "C 4.439 4.578 0.612", "Si 0.888 5.114 0.937", "Si 1.776 2.158 0.937", "C 0.888 0.823 1.925", "C 1.776 3.778 1.925", "Si 3.551 4.314 2.249", "Si 4.439 1.358 2.249", "C 3.551 5.934 3.239", "C 4.439 2.978 3.239", "Si 0.888 3.514 3.564", "Si 1.776 0.558 3.564", "C 0.888 5.134 4.551", "C 1.776 2.178 4.551", "Si 3.551 2.714 4.873", "Si 4.439 5.669 4.873", "C 3.551 4.334 5.866", "C 4.439 1.378 5.866", "Si 0.888 1.914 6.195", "Si 1.776 4.869 6.195", "C 0.888 3.534 7.177", "C 1.776 6.490 7.177", "Si 3.551 1.114 7.487", "Si 4.439 4.069 7.487", "C 3.551 2.734 8.485", "C -0.888 5.690 8.485", "Si 0.888 6.225 8.854", "Si 1.776 3.269 8.854", "C 0.888 1.934 9.774", "C 1.776 4.890 9.774", "Si 3.551 5.425 10.050", "Si -0.888 2.469 10.050", "C 3.551 5.567 11.743", "C -0.888 2.612 11.743", "Si 0.888 3.147 11.904", "Si 1.776 6.103 11.904", "C 0.888 4.767 12.901", "C 1.776 1.812 12.901", "Si 3.551 2.347 13.275", "Si -0.888 5.303 13.275", "C 3.551 3.967 14.271", "C -0.888 6.923 14.271", "Si 0.888 7.458 14.563", "Si 1.776 4.503 14.563", "C 0.888 3.167 15.554", "C 1.776 6.123 15.554", "Si -1.776 6.658 15.896", "Si -0.888 3.703 15.896", "C -1.776 2.367 16.884", "C -0.888 5.323 16.884", "Si 0.888 5.858 17.197", "Si 1.776 2.903 17.197", "C 0.888 7.479 18.187", "C 1.776 4.523 18.187", "Si -1.776 5.058 18.518", "Si -0.888 8.014 18.518", "C -1.776 6.679 19.506", "C -0.888 3.723 19.506", "Si 0.888 4.258 19.827", "Si 1.776 7.214 19.827", "C 0.888 5.879 20.816", "C 1.776 2.923 20.816", "Si -1.776 3.458 21.142", "Si -0.888 6.414 21.142", "C -1.776 5.079 22.131", "C -0.888 8.034 22.131", "Si 0.888 2.658 22.454", "Si 1.776 5.614 22.454"]}}, "free_path": {"highest_energy_mJ_per_m2": {"r2SCAN": 5080, "HSE06": 5217, "PBEsol": 4866, "LDA": 5029}, "agreement": "The methods agree on the sign. They span 351, or 7% of their mean size.", "its_share_of_the_vector": 0.75, "curve_r2SCAN": {"share_of_the_vector": [0.062, 0.125, 0.188, 0.25, 0.312, 0.375, 0.438, 0.5, 0.562, 0.625, 0.688, 0.75, 0.812, 0.875, 0.938], "energy_mJ_per_m2": [906, 2393, 3600, 4237, 4017, 2993, 1866, 2037, 3299, 4146, 4769, 5080, 4720, 3370, 1227], "restoring_stress_GPa": [39.12, 38.08, 26.2, 6.92, -18.73, -33.65, -20.46, 30.04, 29.48, 18.85, 14.18, 1.01, -22.25, -50.62, -57.72], "expansion_along_the_normal_ang": [0.07, 0.19, 0.29, 0.34, 0.3, 0.21, 0.14, 0.16, 0.27, 0.36, 0.44, 0.5, 0.43, 0.25, 0.07], "move_to_the_side_ang": [0.0, 0.0, 0.0, 0.0, 0.0, 0.0, 0.0, 0.0, 0.0, 0.0, 0.0, 0.0, 0.0, 0.0, 0.0], "gap_on_the_mesh_eV": [2.69, 1.69, 1.07, 0.46, 0.52, 1.46, 2.7, 2.5, 1.1, 0.57, 0.6, 0.6, 0.33, 1.16, 2.63], "shortest_distance_across_the_plane_ang": ["Si–C 1.76", "Si–C 1.73", "Si–C 1.72", "Si–C 1.72", "Si–C 1.72", "Si–C 1.74", "Si–C 1.80", "Si–C 1.77", "Si–C 1.72", "Si–C 1.71", "Si–C 1.70", "Si–C 1.70", "Si–C 1.70", "Si–C 1.68", "Si–C 1.70"]}, "at_the_highest_point_r2SCAN": {"on_the_coarser_mesh_mJ_per_m2": 5080, "nearest_inequivalent_atoms": [{"element": "Si", "height_ang": -2.02, "neighbours_ang": "1 C at 1.815, 1 C at 1.867, 1 C at 1.895, 1 C at 1.905", "bader_charge_e": 2.92}, {"element": "C", "height_ang": -1.1, "neighbours_ang": "1 Si at 1.806, 1 Si at 1.815, 1 Si at 1.867", "bader_charge_e": -2.71}, {"element": "Si", "height_ang": -0.84, "neighbours_ang": "1 C at 1.702, 1 C at 1.806, 1 C at 1.851", "bader_charge_e": 2.71}, {"element": "C", "height_ang": 0.84, "neighbours_ang": "1 Si at 1.702, 1 Si at 1.799, 1 Si at 1.820", "bader_charge_e": -2.72}, {"element": "Si", "height_ang": 1.08, "neighbours_ang": "1 C at 1.820, 2 C at 1.885", "bader_charge_e": 2.61}, {"element": "C", "height_ang": 2.04, "neighbours_ang": "3 Si at 1.884, 1 Si at 1.898", "bader_charge_e": -2.86}], "cell_ang": [[5.327, 0.0, 0.0], [0.0, 5.911, 0.0], [-2.663, 2.656, 22.821]], "atoms_ang": ["C 3.548 1.623 0.621", "C 4.435 4.578 0.621", "Si 0.884 5.114 0.945", "Si 1.772 2.158 0.945", "C 0.884 0.823 1.933", "C 1.772 3.778 1.933", "Si 3.547 4.314 2.259", "Si 4.436 1.358 2.259", "C 3.548 5.934 3.249", "C 4.435 2.978 3.249", "Si 0.884 3.514 3.571", "Si 1.772 0.558 3.571", "C 0.886 5.134 4.558", "C 1.771 2.178 4.558", "Si 3.545 2.714 4.886", "Si 4.438 5.669 4.885", "C 3.551 4.334 5.879", "C 4.433 1.378 5.879", "Si 0.885 1.914 6.199", "Si 1.771 4.869 6.199", "C 0.897 3.534 7.182", "C 1.761 6.490 7.182", "Si 3.530 1.114 7.504", "Si 4.454 4.069 7.504", "C 3.553 2.734 8.514", "C -0.896 5.690 8.514", "Si 0.889 6.225 8.855", "Si 1.768 3.269 8.855", "C 0.957 1.934 9.779", "C 1.700 4.890 9.779", "Si 3.406 5.425 10.032", "Si -0.749 2.469 10.032", "C 3.564 5.567 11.720", "C -0.907 2.612 11.720", "Si 0.816 3.147 11.958", "Si 1.841 6.103 11.958", "C 0.912 4.767 12.913", "C 1.745 1.812 12.913", "Si 3.519 2.347 13.255", "Si -0.862 5.303 13.255", "C 3.557 3.967 14.257", "C -0.900 6.923 14.258", "Si 0.865 7.458 14.573", "Si 1.793 4.503 14.573", "C 0.889 3.167 15.556", "C 1.769 6.123 15.556", "Si -1.780 6.658 15.889", "Si -0.889 3.703 15.889", "C -1.778 2.367 16.879", "C -0.892 5.323 16.879", "Si 0.882 5.858 17.198", "Si 1.775 2.903 17.198", "C 0.886 7.479 18.187", "C 1.772 4.523 18.187", "Si -1.779 5.058 18.514", "Si -0.890 8.014 18.514", "C -1.778 6.679 19.503", "C -0.891 3.723 19.503", "Si 0.885 4.258 19.826", "Si 1.773 7.214 19.826", "C 0.885 5.879 20.815", "C 1.772 2.923 20.815", "Si -1.779 3.458 21.140", "Si -0.891 6.414 21.140", "C -1.779 5.079 22.128", "C -0.891 8.034 22.128", "Si 0.885 2.658 22.453", "Si 1.773 5.614 22.453"]}}, "perfect_crystal_r2SCAN": {"space_group": "P6_3mc (186)", "unstrained_cell_to_which_the_indices_refer": {"a_ang": 3.075, "b_ang": 3.075, "c_ang": 5.048, "alpha": 90.0, "beta": 90.0, "gamma": 120.0}, "bulk_modulus_at_fixed_shape_and_sites_GPa": 227, "unstrained_gap_eV": 2.66, "atoms": [{"element": "C", "neighbours_ang": "3 Si at 1.883, 1 Si at 1.897", "bader_charge_e": -2.9}, {"element": "Si", "neighbours_ang": "3 C at 1.883, 1 C at 1.897", "bader_charge_e": 2.9}]}, "run_times": ["r²SCAN relaxation of the perfect crystal, in the DFT code (4 atoms): 8 s on 8 vCPUs (AMD EPYC).", "a search of paths of slip on the learned potential PET-MAD (40 atoms): 74 s on 16 vCPUs (AMD EPYC).", "r²SCAN single points of the perfect crystal, in the DFT code (68 atoms): 208 s on 8 vCPUs (AMD EPYC 9755).", "r²SCAN relaxations and single points along a slip, in the DFT code, 30 runs (68 atoms): 106 to 351 s each on 16 vCPUs (AMD EPYC, AMD EPYC 9755, Intel Xeon, Intel Xeon 6975P-C, Intel Xeon Platinum 8259CL, Intel Xeon Platinum 8488C).", "HSE06 single points on r²SCAN's structures, in the DFT code (68 atoms): 641 s on 16 vCPUs (Intel Xeon 6975P-C).", "PBEsol search for the perfect crystal's volume, in the DFT code (4 atoms): 11 s on 8 vCPUs (Intel Xeon).", "PBEsol single points on r²SCAN's structures, in the DFT code (68 atoms): 190 s on 16 vCPUs (Intel Xeon 6975P-C).", "LDA search for the perfect crystal's volume, in the DFT code (4 atoms): 10 s on 8 vCPUs (Intel Xeon).", "LDA single points on r²SCAN's structures, in the DFT code (68 atoms): 191 s on 16 vCPUs (Intel Xeon 6975P-C)."]}